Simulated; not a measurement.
{"material": "P6₃/mcm Ti₅Si₃(10-11) on P4mm PbTiO₃(100)", "family": "metals on semiconductors and insulators", "design": {"substrate": "PbTiO3", "film": "Ti5Si3", "fit": 1}, "method": "One abrupt interface between two stoichiometric slabs in vacuum, at 0 K, with the film strained to the substrate. Each crystal was relaxed beforehand in r²SCAN+rVV10 in VASP. The learned potential PET-MAD ranked its faces and endings, and with D3 chose the arrangement, and but for a ferromagnet set the film's thinning and inner displacements and each slab's far face, which DFT holds as they are. r²SCAN+rVV10 in our DFT code (PAW, 480 eV, dipole correction) relaxed up to 6 Å on each side of the interface, and the same atoms of each slab alone, for up to three pairs of endings. The values are those of the pair with the highest work of separation less what its two cuts cost in the potential. Band edges are those of the unstrained bulk crystals in HSE06, plus any spin–orbit shift from r²SCAN in VASP, lined up by the atoms' potentials in each slab's middle, and followed to the interface along any field there.", "check_against_measurements": {"summary": "The barriers were compared with published measurements on 249 pairs, whatever face was measured and with a pair's two barriers related by its measured gap, and were 0.45 eV off for electrons and 0.53 for holes (root mean square), with the largest misses on wide gaps. Their differences between two substrates under one metal beat predicting none, though for electrons only narrowly without the gaps of over 5 eV, but those between two metals on one substrate didn't: they were 0.44 eV off against 0.38, though 70% of those measured at 0.2 eV or more had the right sign. The works were compared with those of 62 pairs, mostly from liquid drops on ceramics or glass and then raised by 28% (the median by which the solid metals' calculated surface energies exceed their liquids' measured surface tensions), and were 0.76 J/m² too high on average, most of all on nitrides, SiC and diamond, and their differences were worse than predicting none (1.04 against 0.54 J/m²). The dipole is unchecked. Where two metals' barriers were calculated to differ by 0.65 eV or more, the measured difference was typically a third of that, so a ranking of metals is the calculation's, and may not hold in real contacts. The 25 electron barriers that were calculated at 0.6 eV or less, with 1.5 eV or more for holes, were 0.5 eV too low on average. About a fifth of the library was added after this comparison: most of its magnets, ordered alloys and semimetals, every crystal of over 24 atoms, and those with Pr, Nd or a noble gas. Eleven electron barriers with those metals, seven of them Cr's, were then 0.77 eV off, or 0.43 without Cr on BN, which was 2.2 eV too low. Three more were stopped unfinished.", "properties": {"electron barrier": {"bar": "missed, with an error in a change of substrate of 0.63 eV, against a bar of 0.40 and 1.31 for predicting no change", "least_change_taken_as_resolved": "0.65 eV"}, "hole barrier": {"bar": "missed, with an error in a change of substrate of 0.80 eV, against a bar of 0.40 and 1.71 for predicting no change", "least_change_taken_as_resolved": "0.8 eV"}}, "failed": {"a barrier's change between two metals on one substrate": "an error of 0.44 eV, against a bar of 0.40 and 0.38 for predicting no change", "work of separation": "an error in a change of 1.04 J/m², against a bar of 0.45 and 0.54 for predicting no change"}}, "known_limit": "Against measurements of liquid metals on crystals with a gap, this method's works of separation did worse than predicting no change. They are those of ideal, clean faces, and can be many times the measured ones, above all on diamond, SiC and nitrides. Where a line on other endings gives only their values, their warnings weren't printed. Such an ending may have a field, charge in its bands, next to no gap or rearranged atoms, as about half of those in a test of junctions did.", "warnings": ["Nothing tests whether the two crystals would react, or whether this interface could be grown. Other faces, endings or oxygen contents can give very different values."], "caution": "Some of these results are doubtful; see the notes after them.", "substrate": {"formula": "PbTiO3", "space_group": "P4mm", "lattice_lengths_A": [3.895, 3.895, 4.133], "face": "(100)", "cells_in_the_ending": 1, "outer_planes_before_relaxing": "TiO₂, PbO at 1.9 Å", "hse06_gap_eV": 2.86, "spin_orbit_coupling_included": true, "bare_ionisation_energy_eV": 6.21, "bare_electron_affinity_eV": 3.35}, "film": {"formula": "Ti5Si3", "space_group": "P6_3/mcm", "lattice_lengths_A": [7.44, 7.44, 5.104], "face": "(10-11)", "cells_in_the_ending": 1, "outer_planes_before_relaxing": "Ti₂, TiSi at 0.6 Å, TiSi at 1.0 Å, TiSi at 1.4 Å", "bare_work_function_eV": 3.67}, "fit": "1 cell of Ti₅Si₃(10-11) on 4 of PbTiO₃(100), with [1-210] along [010], in 64.4 Å² and 148 atoms; the film is strained by +4.7% and +0.6% in the plane and −1.5% along its normal", "values": {"electron_barrier_eV": 0.4, "hole_barrier_eV": 2.46, "work_of_separation_J_per_m2": 2.78, "shortest_distance_across_A": 1.81, "interface_dipole_eV": -0.08}, "standard_errors": {"electron_barrier_eV": 0.2, "hole_barrier_eV": 0.2}, "definitions": {"electron_barrier_eV": "The substrate's conduction edge less the Fermi level.", "hole_barrier_eV": "The Fermi level less the substrate's valence edge.", "work_of_separation_J_per_m2": "The energy to part the interface into two relaxed slabs, with the film still strained.", "shortest_distance_across_A": "The shortest distance between an atom of the substrate and one of the film.", "interface_dipole_eV": "How far joining raises the film's levels against the substrate's, from where a common vacuum level puts them.", "standard_errors": "Rough allowances for tied endings, a field in a slab or charge in r²SCAN's bands. They aren't statistical, and leave out the method's own error."}, "search": ["the learned potential PET-MAD, with D3's dispersion, relaxed 96 placings of 6 pairs of endings, and has a work of separation of 3.00 J/m² for this one", "PbTiO₃ ends, before relaxing and in one cell of its face, in TiO₂, PbO at 1.9 Å", "Ti₅Si₃ ends, before relaxing and in one cell of its face, in Ti₂, TiSi at 0.6 Å, TiSi at 1.0 Å, TiSi at 1.4 Å"], "other_endings": ["in the same DFT with Ti₅Si₃ ending in Ti, TiSi at 0.6 Å, TiSi at 1.0 Å, TiSi at 1.4 Å, which ranks 0.42 J/m² behind: electron barrier 0.35 eV, hole barrier 2.51 eV, dipole −0.04 eV and work of separation 2.35 J/m²", "in the same DFT with Ti₅Si₃ ending in TiSi, TiSi at 0.4 Å, TiSi at 0.8 Å, Ti₂ at 1.4 Å, which ranks 0.68 J/m² behind: electron barrier 0.33 eV, hole barrier 2.53 eV, dipole +0.11 eV and work of separation 2.09 J/m²"], "bonding": "shortest distance across 1.81 Å (Si–O, the film's atom first); contacts within 1.17 times their covalent radii and 0.7 Å of both atoms' shortest: Si–O 1.6 per nm² at 1.81 Å, Ti–O 10.9 per nm² at 1.94–2.12 Å, Ti–Ti 4.7 per nm² at 2.64–3.43 Å, Si–Ti 3.1 per nm² at 2.98 Å", "structure": {"cell_A": [[-7.791, 0.0, 0.0], [-3.895, -8.266, 0.0], [0.0, 0.0, 43.2]], "symbols": "Pb O Ti O O Pb O Ti O O Pb O Ti O O Pb O Ti O O Pb O Ti O O Pb O Ti O O Pb O Ti O O Pb O Ti O O Pb O Ti O O Pb O Ti O O Pb O Ti O O Pb O Ti O O Pb O Ti O O Pb O Ti O O Pb O Ti O O Pb O Ti O O Pb O Ti O O Pb O Ti O O Pb O Ti O O Pb O Ti O O Si Ti Ti Si Ti Si Ti Ti Si Ti Ti Si Ti Si Ti Ti Si Ti Ti Si Ti Si Ti Ti Si Ti Ti Si Ti Si Ti Ti Si Ti Ti Si Ti Si Ti Ti Si Ti Ti Si Ti Si Ti Ti", "substrate_atoms": 100, "positions_from_the_learned_potential_A": [[-7.78, -4.31, 6.67], [-5.85, -1.55, 6.66], [-5.84, -1.92, 8.51], [-5.85, -3.69, 8.52], [-7.79, -1.55, 8.54], [-7.78, -4.15, 10.53], [-5.85, -1.57, 10.51], [-5.84, -1.9, 12.44], [-5.84, -3.69, 12.44], [-7.79, -1.59, 12.44], [-7.79, -4.12, 14.39], [-5.84, -1.59, 14.39], [-5.84, -1.9, 16.34], [-5.84, -3.69, 16.34], [-7.79, -1.59, 16.34], [-7.79, -4.12, 18.29], [-5.84, -1.59, 18.29], [-5.84, -1.9, 20.24], [-5.83, -3.68, 20.3], [-7.79, -1.6, 20.26], [-7.65, -4.04, 22.16], [-5.82, -1.53, 22.2], [-5.94, -1.8, 24.41], [-6.09, -3.62, 24.11], [-7.88, -1.48, 24.05], [-3.89, -4.31, 6.67], [-1.95, -1.55, 6.66], [-1.94, -1.92, 8.51], [-1.95, -3.69, 8.52], [-3.9, -1.55, 8.54], [-3.89, -4.15, 10.53], [-1.95, -1.57, 10.51], [-1.95, -1.9, 12.44], [-1.95, -3.69, 12.44], [-3.9, -1.59, 12.44], [-3.9, -4.12, 14.39], [-1.95, -1.59, 14.39], [-1.95, -1.9, 16.34], [-1.95, -3.69, 16.34], [-3.9, -1.59, 16.34], [-3.9, -4.12, 18.29], [-1.95, -1.59, 18.29], [-1.96, -1.93, 20.19], [-1.97, -3.71, 20.2], [-3.92, -1.57, 20.21], [-3.93, -4.16, 22.18], [-2.06, -1.68, 22.09], [-2.11, -1.88, 23.96], [-1.87, -3.69, 24.45], [-3.95, -1.54, 24.4], [-3.89, -0.17, 6.67], [-5.85, -5.68, 6.66], [-5.84, -6.05, 8.51], [-5.85, -7.83, 8.52], [-7.79, -5.69, 8.54], [-3.89, -0.01, 10.53], [-5.85, -5.71, 10.51], [-5.84, -6.04, 12.44], [-5.84, -7.82, 12.44], [-7.79, -5.72, 12.44], [-7.79, -8.25, 14.39], [-5.84, -5.72, 14.39], [-5.84, -6.04, 16.34], [-5.84, -7.82, 16.34], [-7.79, -5.72, 16.34], [-7.79, -8.25, 18.29], [-5.84, -5.72, 18.29], [-5.84, -6.06, 20.2], [-5.85, -7.83, 20.22], [-7.77, -5.71, 20.25], [-7.93, -8.24, 22.08], [-5.81, -5.74, 22.18], [-5.79, -6.26, 24.04], [-5.84, -8.08, 24.13], [-7.64, -5.69, 24.26], [-7.78, -0.17, 6.67], [-9.74, -5.68, 6.66], [-9.73, -6.05, 8.51], [-9.74, -7.83, 8.52], [-3.9, -5.69, 8.54], [-7.78, -0.01, 10.53], [-9.74, -5.71, 10.51], [-9.74, -6.04, 12.44], [-9.74, -7.82, 12.44], [-3.9, -5.72, 12.44], [-3.9, -8.25, 14.39], [-9.74, -5.72, 14.39], [-9.74, -6.04, 16.34], [-9.74, -7.82, 16.34], [-3.9, -5.72, 16.34], [-3.9, -8.25, 18.29], [-9.74, -5.72, 18.29], [-9.72, -5.96, 20.26], [-9.72, -7.77, 20.29], [-3.89, -5.7, 20.27], [-11.59, -8.26, 22.12], [-9.71, -5.65, 22.25], [-9.55, -5.82, 24.24], [-9.8, -7.76, 24.3], [-3.89, -5.75, 24.2], [-5.41, -6.69, 36.39], [-7.68, -0.67, 36.54], [-1.66, -2.93, 36.05], [-6.88, -3.13, 36.27], [-7.69, -5.65, 36.05], [-9.13, -7.78, 35.79], [-2.81, -0.29, 35.11], [-4.74, -4.33, 35.25], [-9.96, -5.03, 34.73], [-3.67, -7.26, 34.66], [-5.76, -1.51, 34.35], [-8.46, -1.44, 34.22], [-7.63, -4.01, 33.95], [-6.09, -6.19, 33.95], [-8.56, -6.87, 33.29], [-2.77, -2.72, 33.32], [-5.27, -3.44, 32.76], [-3.73, -5.63, 32.71], [-5.59, -8.1, 32.3], [-10.64, -8.14, 32.34], [-7.6, -2.37, 31.96], [-9.16, -4.54, 31.91], [-4.65, -1.08, 31.38], [-6.67, -5.25, 31.34], [-2.16, -1.83, 30.78], [-3.72, -3.98, 30.74], [-9.64, -6.5, 30.36], [-4.58, -6.49, 30.39], [-7.61, -0.72, 30.03], [-6.05, -2.88, 29.95], [-6.66, -7.74, 29.42], [-8.53, -3.64, 29.33], [-5.23, -0.17, 28.75], [-3.7, -2.31, 28.75], [-5.62, -4.88, 28.49], [-2.9, -4.85, 28.44], [-3.73, -7.36, 28.08], [-1.38, -1.3, 27.98], [-6.65, -1.95, 27.44], [-8.63, -6.08, 27.5], [-6.1, -6.81, 26.91], [-3.61, -0.83, 26.36], [-1.84, -3.38, 26.43], [-4.63, -3.27, 26.63], [-3.91, -5.61, 26.13], [-9.86, -7.89, 26.1], [-6.87, -4.4, 25.75], [-0.68, -0.44, 25.65]], "relaxed_positions_A": [[-7.78, -4.31, 6.67], [-5.85, -1.55, 6.66], [-5.84, -1.92, 8.51], [-5.85, -3.69, 8.52], [-7.79, -1.55, 8.54], [-7.78, -4.15, 10.53], [-5.85, -1.57, 10.51], [-5.84, -1.9, 12.44], [-5.84, -3.69, 12.44], [-7.79, -1.59, 12.44], [-7.79, -4.12, 14.39], [-5.84, -1.59, 14.39], [-5.84, -1.9, 16.34], [-5.84, -3.69, 16.34], [-7.79, -1.59, 16.34], [-7.79, -4.12, 18.29], [-5.84, -1.59, 18.29], [-5.83, -1.89, 20.26], [-5.83, -3.67, 20.3], [-7.79, -1.59, 20.27], [-7.63, -4.03, 22.2], [-5.8, -1.53, 22.2], [-5.94, -1.83, 24.49], [-6.09, -3.64, 24.12], [-7.86, -1.5, 24.06], [-3.89, -4.31, 6.67], [-1.95, -1.55, 6.66], [-1.94, -1.92, 8.51], [-1.95, -3.69, 8.52], [-3.9, -1.55, 8.54], [-3.89, -4.15, 10.53], [-1.95, -1.57, 10.51], [-1.95, -1.9, 12.44], [-1.95, -3.69, 12.44], [-3.9, -1.59, 12.44], [-3.9, -4.12, 14.39], [-1.95, -1.59, 14.39], [-1.95, -1.9, 16.34], [-1.95, -3.69, 16.34], [-3.9, -1.59, 16.34], [-3.9, -4.12, 18.29], [-1.95, -1.59, 18.29], [-1.95, -1.92, 20.2], [-1.97, -3.7, 20.19], [-3.91, -1.55, 20.2], [-3.92, -4.18, 22.17], [-2.09, -1.68, 22.1], [-2.11, -1.88, 23.95], [-1.86, -3.68, 24.47], [-3.92, -1.49, 24.45], [-3.89, -0.17, 6.67], [-5.85, -5.68, 6.66], [-5.84, -6.05, 8.51], [-5.85, -7.83, 8.52], [-7.79, -5.69, 8.54], [-3.89, -0.01, 10.53], [-5.85, -5.71, 10.51], [-5.84, -6.04, 12.44], [-5.84, -7.82, 12.44], [-7.79, -5.72, 12.44], [-7.79, -8.25, 14.39], [-5.84, -5.72, 14.39], [-5.84, -6.04, 16.34], [-5.84, -7.82, 16.34], [-7.79, -5.72, 16.34], [-7.79, -8.25, 18.29], [-5.84, -5.72, 18.29], [-5.84, -6.06, 20.21], [-5.84, -7.83, 20.23], [-7.77, -5.7, 20.24], [-7.94, -8.25, 22.12], [-5.8, -5.72, 22.16], [-5.78, -6.25, 24.02], [-5.75, -8.08, 24.08], [-7.63, -5.69, 24.21], [-7.78, -0.17, 6.67], [-9.74, -5.68, 6.66], [-9.73, -6.05, 8.51], [-9.74, -7.83, 8.52], [-3.9, -5.69, 8.54], [-7.78, -0.01, 10.53], [-9.74, -5.71, 10.51], [-9.74, -6.04, 12.44], [-9.74, -7.82, 12.44], [-3.9, -5.72, 12.44], [-3.9, -8.25, 14.39], [-9.74, -5.72, 14.39], [-9.74, -6.04, 16.34], [-9.74, -7.82, 16.34], [-3.9, -5.72, 16.34], [-3.9, -8.25, 18.29], [-9.74, -5.72, 18.29], [-9.71, -5.96, 20.28], [-9.71, -7.77, 20.29], [-3.89, -5.69, 20.26], [-11.58, -8.26, 22.14], [-9.71, -5.65, 22.25], [-9.56, -5.83, 24.27], [-9.77, -7.76, 24.38], [-3.87, -5.8, 24.19], [-5.44, -6.72, 36.45], [-7.7, -0.7, 36.61], [-1.69, -2.95, 36.11], [-6.9, -3.16, 36.34], [-7.72, -5.68, 36.11], [-9.15, -7.81, 35.85], [-2.83, -0.31, 35.17], [-4.76, -4.36, 35.31], [-9.99, -5.05, 34.8], [-3.69, -7.29, 34.73], [-5.78, -1.54, 34.41], [-8.49, -1.47, 34.28], [-7.66, -4.04, 34.01], [-6.12, -6.21, 34.01], [-8.58, -6.9, 33.35], [-2.79, -2.75, 33.39], [-5.29, -3.47, 32.82], [-3.76, -5.66, 32.77], [-5.62, -8.12, 32.36], [-10.67, -8.16, 32.4], [-7.63, -2.4, 32.03], [-9.19, -4.56, 31.97], [-4.68, -1.1, 31.44], [-6.7, -5.27, 31.4], [-2.2, -1.86, 30.86], [-3.75, -4.02, 30.79], [-9.69, -6.52, 30.4], [-4.61, -6.52, 30.44], [-7.65, -0.76, 30.07], [-6.08, -2.91, 30.0], [-6.66, -7.78, 29.45], [-8.58, -3.67, 29.41], [-5.25, -0.2, 28.81], [-3.73, -2.34, 28.81], [-5.63, -4.94, 28.54], [-2.94, -4.87, 28.45], [-3.75, -7.39, 28.1], [-1.4, -1.36, 28.0], [-6.66, -1.98, 27.45], [-8.63, -6.09, 27.56], [-6.15, -6.84, 26.92], [-3.64, -0.88, 26.43], [-1.87, -3.47, 26.43], [-4.63, -3.34, 26.69], [-3.91, -5.66, 26.12], [-9.85, -7.93, 26.18], [-6.86, -4.46, 25.76], [-0.67, -0.46, 25.64]], "largest_force_eV_per_A": 0.047}, "notes_on_the_results": {"warnings": ["The Fermi level has reached r²SCAN's own conduction band, whose carriers hold it back, so the barriers are less sure. The edges are read just behind the relaxed atoms."]}, "run_times": ["structure search with the learned potential PET-MAD and D3 (148 atoms): 765 s on 16 vCPUs (AMD EPYC).", "r²SCAN+rVV10 potentials and edges of a bulk crystal in our DFT code (5 atoms): 4 s on 16 vCPUs (AMD EPYC).", "HSE06 band edges of a bulk crystal in our DFT code (5 atoms): 10 s on 16 vCPUs (AMD EPYC).", "r²SCAN+rVV10 relaxation of a slab in our DFT code, 7 runs (48 to 148 atoms): 33 to 707 s each on 16 vCPUs (AMD EPYC, Intel Xeon).", "r²SCAN+rVV10 single point of a slab in our DFT code, 3 runs (148 atoms): 142 to 209 s each on 60 vCPUs (AMD EPYC).", "r²SCAN+rVV10 single point of a slab in our DFT code, 4 runs (48 to 100 atoms): 40 to 118 s each on 16 vCPUs (AMD EPYC, Intel Xeon)."]}